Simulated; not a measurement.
{"formula": "Sr6Bi2Ga12O27", "space_group": "R3", "property": "effective masses", "method": {"name": "r²SCAN without spin–orbit coupling or phonons, as the bare bands' conductivity masses, averaged over each edge's carriers at 300 K", "program": "The DFT code and BoltzTraP2 26.3.1"}, "notes": ["A carrier's mass is the harmonic mean over directions.", "The distance to the next band is the least at one k-point, among the states within 0.1 eV of the edge.", "A density-of-states mass gives the effective density of states at 300 K, and can lie under the conductivity mass where a band isn't parabolic.", "Spin–orbit coupling on its heavy atoms can change the masses markedly.", "Values are capped at 50 mₑ. A heavier mass is only rough, and the interpolation's noise can make it far too light.", "Coordinates of k are in the reciprocal axes of the conventional cell.", "The remaining notes are on the crystal's structure and ground state.", "With spin–orbit coupling a gap in r²SCAN is usually too narrow, so it needn't be nearer the real one than the gap without."], "caution": "Some of these results are doubtful; see the notes after them.", "values": {"electron_mass_mₑ": 1.4, "electron_masses_by_direction_mₑ": {"in the ab plane": 5.0, "along c": 0.59}, "electron_density_of_states_mass_mₑ": 4.1, "effective_density_of_conduction_states_at_300_K_per_cm3": 2.1e+20, "conduction_bottom_at": "near k = (0.25, 0.25, 0)", "distance_to_the_next_conduction_band_eV": 0.18, "hole_mass_mₑ": "over 50", "hole_masses_by_direction_mₑ": {"in the ab plane": "over 50", "along c": "over 50"}, "hole_density_of_states_mass_mₑ": 12, "effective_density_of_valence_states_at_300_K_per_cm3": 1.1e+21, "valence_top_at": "zone-boundary point k = (0, 1, 0.5)", "distance_to_the_next_valence_band_eV": 0.36}, "structure": {"cell": {"a": 18.149, "c": 7.254}, "sites": [["Sr", "9b", 0.0837, 0.5226, 0], ["Sr", "9b", 0.1943, 0.7768, 0.816], ["Bi", "3a", 0, 0, 0.0135], ["Bi", "3a", 0, 0, 0.4271], ["Ga", "9b", 0.0218, 0.2821, 0.9594], ["Ga", "9b", 0.072, 0.6874, 0.1804], ["Ga", "9b", 0.0751, 0.875, 0.7829], ["Ga", "9b", 0.1948, 0.0745, 0.7008], ["O", "9b", 0, 0.088, 0.2238], ["O", "9b", 0.0152, 0.7395, 0.2696], ["O", "9b", 0.0329, 0.1494, 0.6213], ["O", "9b", 0.0494, 0.5909, 0.3052], ["O", "9b", 0.0685, 0.3901, 0.8704], ["O", "9b", 0.0741, 0.5172, 0.6346], ["O", "9b", 0.1278, 0.3862, 0.5053], ["O", "9b", 0.1498, 0.1196, 0.8705], ["O", "9b", 0.187, 0.7656, 0.1739]], "relaxed_in": "r²SCAN", "starting_structure": "a guess, made by putting other elements into another crystal's structure, and relaxing or resizing it with learned potentials"}, "ground_state": {"method": "r²SCAN", "program": "dft", "energy_above_hull_meV_per_atom": 0, "magnetic_order": "none"}, "notes_on_the_results": {"notes": ["Holes, whose edge lies at the zone-boundary point k = (0, 1, 0.5): 91 mₑ in the ab plane and 100 along c, with a harmonic mean of 94. Their density-of-states mass, with all bands and valleys, is 12.3 mₑ. At the edge's own wavevector, the next band lies 0.48 eV lower. Among the states within 0.1 eV of the edge, that vertical distance falls to about 0.36 eV.", "HSE06 puts the conduction bottom at zone-boundary point k = (0.5, 0.5, 0), so the electrons' masses may differ from these.", "HSE06 puts the valence top at zone-boundary point k = (0.5, 0.5, 0), so the holes' masses may differ from these.", "The remaining notes are on the crystal's structure and ground state.", "The ground state's band edges weren't searched for again with spin–orbit coupling, so its gap with that may be too wide.", "Without spin–orbit coupling, a wide gap in r²SCAN of an oxide of Bi is typically within about 10% of the measured edge of absorption."], "on_the_method": {"known_error": "We have no test on bands as narrow as its holes', whose masses depend strongly on the functional, and whose real carriers often hop as small polarons."}}, "run_times": {"this_property": ["r²SCAN single point with band energies, 6 runs (47 atoms, 16 k-points): from 28 s (bands at 22 k-points) to 5.1 min (bands at 320 k-points) on 16 vCPUs (AMD EPYC), summing to 16 min.", "r²SCAN single point with band energies (47 atoms, 16 k-points, bands at 1 k-point): 29 s on 4 vCPUs (AMD EPYC).", "BoltzTraP2, band interpolation and Boltzmann transport (47 atoms, 6 bands, 357 irreducible k-points): 9 s on 4 vCPUs (AMD EPYC).", "Together these used 4.3 vCPU-hours."]}}